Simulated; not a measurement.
{"material": "Pnma LaAsTe(001) on F-43m ZnS(110)", "family": "junctions of semiconductors and insulators", "design": {"substrate": "ZnS", "film": "LaAsTe", "fit": 1}, "method": "One abrupt interface between two stoichiometric slabs in vacuum, at 0 K, with the film strained to the substrate. Indices are on the axes of each space group's standard setting. Each crystal was relaxed beforehand in r²SCAN+rVV10 in VASP. The learned potential PET-MAD ranked its faces and endings, and with D3 chose the arrangement, and but for magnetic metals and some other magnets set the film's thinning and inner displacements and each slab's far face, which DFT holds as they are. r²SCAN+rVV10 in our DFT code (PAW, 480 eV, dipole correction) relaxed up to 6 Å on each side of the interface, and the same atoms of each slab alone, for up to three pairs of endings. The values are those of the pair with the highest work of separation less the cost of its two cuts, which is the potential's less what the bare slabs gain in DFT. Band edges are those of the unstrained bulk crystals in HSE06, plus any spin–orbit shift from r²SCAN in VASP, lined up by the atoms' potentials in each slab's middle, and followed to the interface along any field there.", "check_against_measurements": {"summary": "The valence offsets were compared with published measurements on 103 pairs, whatever face was measured, and the conduction offsets on 40, many of them derived from measured gaps. They were 0.91 and 0.93 eV off (root mean square). Half of the valence offsets were within 0.38 eV, but 19 missed by over 1 eV, and the worst by 3.9 eV. Sorted afterwards, those with a face that is said to be made neutral by a partly filled plane, or with a warning of a field, did no better than predicting no change, and those with a gap of over 6 eV were about 1.2 eV off. The work and the dipole are unchecked. About a fifth of the library was added after this comparison: most of its magnets, ordered alloys and semimetals, every crystal of over 24 atoms, and those with Pr, Nd or a noble gas.", "properties": {"valence offset": {"bar": "missed, with a mean error in a change of 0.92 eV, against a bar of 0.35 and 1.76 for predicting no change", "least_change_taken_as_resolved": "0.95 eV"}, "conduction offset": {"bar": "missed, with a mean error in a change of 0.70 eV, against a bar of 0.35 and 1.42 for predicting no change", "least_change_taken_as_resolved": "0.95 eV"}}}, "known_limit": "Our DFT code often warns that a k-mesh, which is shifted off Γ, lacks the crystal's symmetry. For 107 bulk crystals with that warning, the HSE06 gaps were within 0.1 eV of VASP's. Its effect on the slabs is untested.", "warnings": ["Spin–orbit coupling may close or invert LaAsTe's gap, which these edges don't allow for, so they may be out by a few tenths of an eV.", "Nothing tests how far the two crystals would react in time, or whether this interface could be grown. Other faces, endings or oxygen contents can give very different values."], "substrate": {"formula": "ZnS", "space_group": "F-43m", "lattice_lengths_A": [5.37, 5.37, 5.37], "face": "(110)", "cells_in_the_ending": 1, "outer_planes_before_relaxing": "ZnS, ZnS at 1.9 Å", "on_the_relaxed_bare_face": "each element's outermost atom lies at a depth of 0.0 Å for S and 0.6 Å for Zn", "hse06_gap_eV": 3.4, "r2scan_rvv10_gap_without_spin_orbit_coupling_eV": 2.7, "spin_orbit_coupling_included": true, "bare_ionisation_energy_eV": 6.79, "bare_electron_affinity_eV": 3.39}, "film": {"formula": "LaAsTe", "space_group": "Pnma", "lattice_lengths_A": [7.898, 4.183, 10.36], "face": "(001)", "cells_in_the_ending": 1, "outer_planes_before_relaxing": "LaTe, As at 1.2 Å, As at 2.0 Å", "on_the_relaxed_bare_face": "each element's outermost atom lies at a depth of 0.0 Å for Te, 0.5 Å for La and 1.1 Å for As", "note": "The lattice lengths are the unstrained crystal's, and the bare levels the strained film's.", "hse06_gap_eV": 0.46, "r2scan_rvv10_gap_without_spin_orbit_coupling_eV": 0.27, "spin_orbit_coupling_included": true, "bare_ionisation_energy_eV": 4.3, "bare_electron_affinity_eV": 3.85}, "fit": "3 cells of LaAsTe(001) on 5 of ZnS(110), with [1-10] along [1-11], in 102.0 Å² and 190 atoms; the film is strained by +4.1% and −1.2% in the plane and −0.9% along its normal", "values": {"valence_offset_eV": 1.98, "conduction_offset_eV": -0.97, "work_of_separation_J_per_m2": 0.62, "shortest_distance_across_A": 2.6, "interface_dipole_eV": -0.51, "alignment": "straddling (type I), with the lower conduction edge in LaAsTe and the higher valence edge in LaAsTe"}, "standard_errors": {}, "definitions": {"valence_offset_eV": "The film's valence edge less the substrate's.", "conduction_offset_eV": "The film's conduction edge less the substrate's.", "work_of_separation_J_per_m2": "The energy to part the interface into two relaxed slabs, with the film still strained.", "shortest_distance_across_A": "The shortest distance between an atom of the substrate and one of the film.", "interface_dipole_eV": "How far joining raises the film's levels against the substrate's, from where a common vacuum level puts them."}, "search": ["the learned potential PET-MAD, with D3's dispersion, relaxed 32 placings, and has a work of separation of 0.62 J/m² for this one", "ZnS ends, before relaxing and in one cell of its face, in ZnS, ZnS at 1.9 Å", "LaAsTe ends, before relaxing and in one cell of its face, in LaTe, As at 1.2 Å, As at 2.0 Å"], "other_endings": [], "bonding": "shortest distance across 2.60 Å (Te–Zn, the film's atom first); contacts within 1.17 times their covalent radii and 0.7 Å of both atoms' shortest: Te–Zn 2.9 per nm² at 2.60–2.71 Å, La–S 4.9 per nm² at 2.92–3.43 Å, La–Zn 2.0 per nm² at 3.49–3.55 Å", "structure": {"cell_A": [[-7.595, 5.37, 0.0], [-3.798, -10.741, 0.0], [0.0, 0.0, 57.6]], "symbols": "Zn S Zn S Zn S Zn S Zn S Zn S Zn S Zn S Zn S Zn S Zn S Zn S Zn S Zn S Zn S Zn S Zn S Zn S Zn S Zn S Zn S Zn S Zn S Zn S Zn S Zn S Zn S Zn S Zn S Zn S Zn S Zn S Zn S Zn S Zn S Zn S Zn S Zn S Zn S Zn S Zn S Zn S Zn S Zn S Zn S Zn S Zn S Zn S Zn S Zn S La Te As As Te La La Te As As Te La La Te As As Te La La Te As As Te La La Te As As Te La La Te As As Te La La Te As As Te La La Te As As Te La La Te As As Te La La Te As As Te La La Te As As Te La La Te As As Te La La Te As As Te La La Te As As Te La La Te As As Te La", "substrate_atoms": 100, "positions_from_the_learned_potential_A": [[-5.7, -2.3, 7.66], [-3.8, -1.25, 7.09], [-7.59, -5.37, 9.03], [-5.7, -4.03, 9.14], [-5.7, -2.67, 11.04], [-7.59, -1.32, 10.99], [-3.8, -0.0, 12.91], [-5.7, -4.03, 12.91], [-5.7, -2.69, 14.81], [-3.8, -1.34, 14.81], [-7.6, -5.37, 16.71], [-5.7, -4.03, 16.71], [-5.7, -2.69, 18.61], [-7.6, -1.34, 18.61], [-7.59, -5.31, 20.39], [-5.68, -3.99, 20.57], [-5.65, -2.62, 22.49], [-7.53, -1.27, 22.5], [-7.51, -5.19, 23.43], [-5.64, -4.3, 24.33], [-5.7, 3.07, 7.66], [-7.6, -6.62, 7.09], [-7.59, -0.0, 9.03], [-5.7, 1.34, 9.14], [-5.7, 2.7, 11.04], [-7.59, 4.05, 10.99], [-7.6, -5.37, 12.91], [-5.7, 1.34, 12.91], [-5.7, 2.69, 14.81], [-7.6, -6.71, 14.81], [-7.6, 0.0, 16.71], [-5.7, 1.34, 16.71], [-5.7, 2.69, 18.61], [-7.6, 4.03, 18.61], [-7.6, 0.01, 20.53], [-5.72, 1.35, 20.53], [-5.87, 2.62, 22.5], [-7.66, 4.13, 22.6], [-7.51, -0.15, 24.61], [-5.88, 1.54, 24.52], [-1.9, -2.3, 7.66], [-7.6, 4.12, 7.09], [-3.8, -5.37, 9.03], [-1.9, -4.03, 9.14], [-1.9, -2.67, 11.04], [-3.8, -1.32, 10.99], [-0.0, -0.0, 12.91], [-1.9, -4.03, 12.91], [-1.9, -2.69, 14.81], [-7.6, 4.03, 14.81], [-3.8, -5.37, 16.71], [-1.9, -4.03, 16.71], [-1.9, -2.69, 18.61], [-3.8, -1.34, 18.61], [-3.75, -5.31, 20.44], [-1.88, -3.95, 20.6], [-1.93, -2.64, 22.59], [-3.81, -1.24, 22.59], [-3.65, -5.31, 23.87], [-1.91, -4.05, 24.57], [-5.7, -7.67, 7.66], [-3.8, -6.62, 7.09], [-3.8, -0.0, 9.03], [-5.7, -9.4, 9.14], [-5.7, -8.05, 11.04], [-7.59, -6.69, 10.99], [-3.8, -5.37, 12.91], [-1.9, 1.34, 12.91], [-5.7, -8.06, 14.81], [-3.8, -6.71, 14.81], [-3.8, 0.0, 16.71], [-1.9, 1.34, 16.71], [-5.7, -8.06, 18.61], [-7.6, -6.71, 18.61], [-3.84, -0.05, 20.56], [-1.91, 1.25, 20.42], [-5.69, -8.09, 22.21], [-7.67, -6.89, 22.08], [-3.83, 0.4, 24.4], [-5.79, -8.96, 24.24], [-9.5, -2.3, 7.66], [-7.6, -1.25, 7.09], [-7.59, 5.37, 9.03], [-9.49, -4.03, 9.14], [-9.49, -2.67, 11.04], [-3.8, -6.69, 10.99], [-7.6, -0.0, 12.91], [-9.49, -4.03, 12.91], [-9.49, -2.69, 14.81], [-7.6, -1.34, 14.81], [0.0, 0.0, 16.71], [-9.49, -4.03, 16.71], [-9.49, -2.69, 18.61], [-3.8, -6.71, 18.61], [-7.6, 5.31, 20.55], [-9.51, -4.04, 20.47], [-9.33, -2.67, 22.32], [-3.71, -6.81, 22.24], [-3.89, -10.18, 24.19], [-9.26, -4.05, 24.16], [-4.02, 0.23, 49.91], [-1.17, -0.84, 50.51], [-1.66, -4.23, 49.31], [-6.78, -8.0, 48.38], [-3.57, -0.66, 46.99], [-8.15, 3.44, 47.27], [-2.45, 1.72, 45.23], [-1.74, -4.09, 45.17], [-1.1, -0.88, 44.02], [-3.59, -0.53, 43.22], [-6.75, -8.06, 42.07], [-2.25, -3.13, 42.01], [-4.14, 0.45, 40.09], [-1.05, -0.9, 40.03], [-1.7, -4.11, 38.89], [-6.79, -8.04, 38.09], [-3.64, -0.51, 36.94], [-8.14, 3.51, 36.88], [-2.45, 1.72, 34.96], [-1.74, -4.09, 34.9], [-1.1, -0.88, 33.75], [-3.59, -0.53, 32.95], [-6.75, -8.06, 31.8], [-2.25, -3.13, 31.74], [-4.11, 0.48, 29.76], [-1.04, -0.94, 29.81], [-1.71, -4.24, 28.63], [-6.87, -7.86, 27.67], [-3.34, -0.69, 26.7], [-7.99, 3.11, 26.58], [-7.82, -1.56, 49.91], [-4.97, -2.63, 50.51], [-5.46, -6.02, 49.31], [-6.78, 0.96, 48.38], [-7.37, -2.45, 46.99], [-4.35, -3.72, 47.27], [-6.25, -0.07, 45.23], [-5.54, -5.88, 45.17], [-4.89, -2.67, 44.02], [-7.39, -2.32, 43.22], [-6.75, 0.89, 42.07], [-6.04, -4.92, 42.01], [-7.94, -1.34, 40.09], [-4.85, -2.69, 40.03], [-5.5, -5.9, 38.89], [-6.79, 0.91, 38.09], [-7.44, -2.3, 36.94], [-4.34, -3.65, 36.88], [-6.25, -0.07, 34.96], [-5.54, -5.88, 34.9], [-4.89, -2.67, 33.75], [-7.39, -2.32, 32.95], [-6.75, 0.89, 31.8], [-6.04, -4.92, 31.74], [-7.93, -1.32, 29.83], [-4.87, -2.62, 29.88], [-5.54, -5.91, 28.61], [-6.71, 0.87, 27.92], [-7.4, -1.96, 26.6], [-4.36, -3.56, 26.84], [-4.02, -8.72, 49.91], [-8.77, -4.42, 50.51], [-5.46, 2.93, 49.31], [-2.99, -6.21, 48.38], [-3.57, -9.61, 46.99], [-8.15, -5.51, 47.27], [-10.04, -1.86, 45.23], [-5.54, 3.07, 45.17], [-8.69, -4.46, 44.02], [-3.59, -9.48, 43.22], [-2.95, -6.27, 42.07], [-6.04, 4.03, 42.01], [-4.14, -8.5, 40.09], [-8.64, -4.48, 40.03], [-5.5, 3.05, 38.89], [-2.99, -6.25, 38.09], [-3.64, -9.46, 36.94], [-8.14, -5.44, 36.88], [-10.04, -1.86, 34.96], [-5.54, 3.07, 34.9], [-8.69, -4.46, 33.75], [-3.59, -9.48, 32.95], [-2.95, -6.27, 31.8], [-6.04, 4.03, 31.74], [-4.17, -8.49, 29.75], [-8.67, -4.39, 29.85], [-5.44, 3.07, 28.62], [-3.07, -6.23, 27.71], [-3.61, -9.94, 26.87], [-8.18, -5.13, 26.79]], "relaxed_positions_A": [[-5.7, -2.3, 7.66], [-3.8, -1.25, 7.09], [-7.59, -5.37, 9.03], [-5.7, -4.03, 9.14], [-5.7, -2.67, 11.04], [-7.59, -1.32, 10.99], [-3.8, 0.0, 12.91], [-5.7, -4.03, 12.91], [-5.7, -2.69, 14.81], [-3.8, -1.34, 14.81], [-7.6, -5.37, 16.71], [-5.7, -4.03, 16.71], [-5.7, -2.69, 18.61], [-7.6, -1.34, 18.61], [-7.59, -5.31, 20.4], [-5.67, -3.99, 20.56], [-5.62, -2.6, 22.48], [-7.52, -1.27, 22.44], [-7.52, -5.15, 23.47], [-5.62, -4.24, 24.31], [-5.7, 3.07, 7.66], [-7.6, -6.62, 7.09], [-7.59, -0.0, 9.03], [-5.7, 1.34, 9.14], [-5.7, 2.7, 11.04], [-7.59, 4.05, 10.99], [-7.6, -5.37, 12.91], [-5.7, 1.34, 12.91], [-5.7, 2.69, 14.81], [-7.6, -6.71, 14.81], [-7.6, 0.0, 16.71], [-5.7, 1.34, 16.71], [-5.7, 2.69, 18.61], [-7.6, 4.03, 18.61], [-7.59, 0.03, 20.51], [-5.71, 1.36, 20.54], [-5.84, 2.64, 22.51], [-7.63, 4.15, 22.6], [-7.51, -0.04, 24.46], [-5.84, 1.58, 24.54], [-1.9, -2.3, 7.66], [-7.6, 4.12, 7.09], [-3.8, -5.37, 9.03], [-1.9, -4.03, 9.14], [-1.9, -2.67, 11.04], [-3.8, -1.32, 10.99], [0.0, 0.0, 12.91], [-1.9, -4.03, 12.91], [-1.9, -2.69, 14.81], [-7.6, 4.03, 14.81], [-3.8, -5.37, 16.71], [-1.9, -4.03, 16.71], [-1.9, -2.69, 18.61], [-3.8, -1.34, 18.61], [-3.74, -5.31, 20.46], [-1.88, -3.94, 20.6], [-1.91, -2.61, 22.6], [-3.79, -1.22, 22.58], [-3.64, -5.32, 23.93], [-1.9, -4.01, 24.55], [-5.7, -7.67, 7.66], [-3.8, -6.62, 7.09], [-3.8, -0.0, 9.03], [-5.7, -9.4, 9.14], [-5.7, -8.05, 11.04], [-7.59, -6.69, 10.99], [-3.8, -5.37, 12.91], [-1.9, 1.34, 12.91], [-5.7, -8.06, 14.81], [-3.8, -6.71, 14.81], [-3.8, 0.0, 16.71], [-1.9, 1.34, 16.71], [-5.7, -8.06, 18.61], [-7.6, -6.71, 18.61], [-3.82, -0.03, 20.57], [-1.89, 1.27, 20.42], [-5.67, -8.09, 22.24], [-7.64, -6.86, 22.12], [-3.8, 0.4, 24.43], [-5.75, -8.98, 24.25], [-9.5, -2.3, 7.66], [-7.6, -1.25, 7.09], [-7.59, 5.37, 9.03], [-9.49, -4.03, 9.14], [-9.49, -2.67, 11.04], [-3.8, -6.69, 10.99], [-7.6, 0.0, 12.91], [-9.49, -4.03, 12.91], [-9.49, -2.69, 14.81], [-7.6, -1.34, 14.81], [0.0, 0.0, 16.71], [-9.49, -4.03, 16.71], [-9.49, -2.69, 18.61], [-3.8, -6.71, 18.61], [-7.59, 5.31, 20.56], [-9.5, -4.04, 20.47], [-9.33, -2.68, 22.35], [-3.69, -6.79, 22.27], [-3.85, -10.22, 24.27], [-9.24, -4.0, 24.23], [-4.09, 0.15, 49.95], [-1.24, -0.92, 50.55], [-1.73, -4.31, 49.35], [-6.85, -8.08, 48.42], [-3.64, -0.75, 47.03], [-8.21, 3.36, 47.31], [-2.51, 1.63, 45.27], [-1.81, -4.17, 45.21], [-1.16, -0.96, 44.06], [-3.66, -0.62, 43.26], [-6.81, -8.15, 42.11], [-2.31, -3.22, 42.05], [-4.21, 0.37, 40.13], [-1.12, -0.99, 40.07], [-1.77, -4.2, 38.93], [-6.86, -8.12, 38.13], [-3.71, -0.59, 36.98], [-8.21, 3.42, 36.92], [-2.51, 1.63, 35.0], [-1.81, -4.17, 34.94], [-1.16, -0.96, 33.79], [-3.66, -0.62, 32.99], [-6.81, -8.15, 31.84], [-2.31, -3.22, 31.78], [-4.19, 0.42, 29.77], [-1.09, -1.05, 29.82], [-1.86, -4.39, 28.64], [-6.75, -7.99, 27.73], [-3.33, -0.73, 26.72], [-7.98, 3.07, 26.74], [-7.88, -1.64, 49.95], [-5.04, -2.71, 50.55], [-5.53, -6.1, 49.35], [-6.85, 0.87, 48.42], [-7.44, -2.54, 47.03], [-4.41, -3.8, 47.31], [-6.31, -0.16, 45.27], [-5.61, -5.96, 45.21], [-4.96, -2.75, 44.06], [-7.46, -2.41, 43.26], [-6.81, 0.8, 42.11], [-6.11, -5.01, 42.05], [-8.01, -1.42, 40.13], [-4.91, -2.78, 40.07], [-5.56, -5.99, 38.93], [-6.86, 0.83, 38.13], [-7.5, -2.38, 36.98], [-4.41, -3.74, 36.92], [-6.31, -0.16, 35.0], [-5.61, -5.96, 34.94], [-4.96, -2.75, 33.79], [-7.46, -2.41, 32.99], [-6.81, 0.8, 31.84], [-6.11, -5.01, 31.78], [-8.04, -1.43, 29.97], [-4.98, -2.66, 29.88], [-5.5, -5.95, 28.7], [-7.02, 0.43, 27.86], [-7.46, -1.83, 26.48], [-4.39, -3.58, 26.87], [-4.09, -8.81, 49.95], [-8.83, -4.5, 50.55], [-5.53, 2.85, 49.35], [-3.05, -6.29, 48.42], [-3.64, -9.7, 47.03], [-8.21, -5.59, 47.31], [-10.11, -1.95, 45.27], [-5.61, 2.99, 45.21], [-8.76, -4.54, 44.06], [-3.66, -9.57, 43.26], [-3.01, -6.36, 42.11], [-6.11, 3.94, 42.05], [-4.21, -8.58, 40.13], [-8.71, -4.57, 40.07], [-5.56, 2.96, 38.93], [-3.06, -6.33, 38.13], [-3.71, -9.54, 36.98], [-8.21, -5.53, 36.92], [-10.11, -1.95, 35.0], [-5.61, 2.99, 34.94], [-8.76, -4.54, 33.79], [-3.66, -9.57, 32.99], [-3.01, -6.36, 31.84], [-6.11, 3.94, 31.78], [-4.24, -8.6, 29.84], [-8.76, -4.45, 29.92], [-5.25, 3.03, 28.59], [-3.19, -6.35, 27.69], [-3.58, -10.02, 26.91], [-8.16, -5.34, 26.96]], "largest_force_eV_per_A": 0.03}, "run_times": ["structure search with the learned potential PET-MAD and D3 (190 atoms): 330 s on 16 vCPUs (AMD EPYC).", "r²SCAN+rVV10 potentials and edges of a bulk crystal in our DFT code, 2 runs (2 to 12 atoms): 4 to 10 s each on 16 vCPUs (AMD EPYC, Intel Xeon).", "HSE06 band edges of a bulk crystal in our DFT code, 2 runs (2 to 12 atoms): 9 to 24 s each on 16 vCPUs (AMD EPYC, Intel Xeon).", "r²SCAN+rVV10 relaxation of a slab in our DFT code, 3 runs (90 to 190 atoms): 52 to 662 s each on 16 vCPUs (AMD EPYC, Intel Xeon).", "r²SCAN+rVV10 single point of a slab in our DFT code, 3 runs (90 to 190 atoms): 57 to 374 s each on 16 vCPUs (AMD EPYC)."]}